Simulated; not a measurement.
{"material": "P4/mmm MnIr(110) on F-43m GaAs(110)", "family": "metals on semiconductors and insulators", "design": {"substrate": "GaAs", "film": "MnIr", "fit": 1}, "method": "One abrupt interface between two stoichiometric slabs in vacuum, at 0 K, with the film strained to the substrate. Indices are on the axes of each space group's standard setting. Each crystal was relaxed beforehand in r²SCAN+rVV10 in VASP. The learned potential PET-MAD ranked its faces and endings, and with D3 chose the arrangement, and but for magnetic metals and some other magnets set the film's thinning and inner displacements and each slab's far face, which DFT holds as they are. r²SCAN+rVV10 in our DFT code (PAW, 480 eV, dipole correction) relaxed up to 6 Å on each side of the interface, and the same atoms of each slab alone, for up to three pairs of endings. The values are those of the pair with the highest work of separation less the cost of its two cuts, which is the potential's less what the bare slabs gain in DFT. Band edges are those of the unstrained bulk crystals in HSE06, plus any spin–orbit shift from r²SCAN in VASP, lined up by the atoms' potentials in each slab's middle, and followed to the interface along any field there.", "check_against_measurements": {"summary": "The barriers were compared with published measurements on 249 pairs, whatever face was measured and with a pair's two barriers related by its measured gap, and were 0.45 eV off for electrons and 0.53 for holes (root mean square), with the largest misses on wide gaps. Their differences between two substrates under one metal beat predicting none, though for electrons only narrowly without the gaps of over 5 eV, but those between two metals on one substrate didn't: they were 0.44 eV off against 0.38, though 70% of those measured at 0.2 eV or more had the right sign. The works were compared with those of 62 pairs, mostly from liquid drops on ceramics or glass and then raised by 28% (the median by which the solid metals' calculated surface energies exceed their liquids' measured surface tensions), and were 0.76 J/m² too high on average, most of all on nitrides, SiC and diamond, and their differences were worse than predicting none (1.04 against 0.54 J/m²). The dipole is unchecked. Where two metals' barriers were calculated to differ by 0.65 eV or more, the measured difference was typically a third of that, so a ranking of metals is the calculation's, and may not hold in real contacts. The 25 electron barriers that were calculated at 0.6 eV or less, with 1.5 eV or more for holes, were 0.5 eV too low on average. About a fifth of the library was added after this comparison: most of its magnets, ordered alloys and semimetals, every crystal of over 24 atoms, and those with Pr, Nd or a noble gas. Eleven electron barriers with those metals, seven of them Cr's, were then 0.77 eV off, or 0.43 without Cr on BN, which was 2.2 eV too low. Three more were stopped unfinished.", "properties": {"electron barrier": {"bar": "missed, with an error in a change of substrate of 0.63 eV, against a bar of 0.40 and 1.31 for predicting no change", "least_change_taken_as_resolved": "0.65 eV"}, "hole barrier": {"bar": "missed, with an error in a change of substrate of 0.80 eV, against a bar of 0.40 and 1.71 for predicting no change", "least_change_taken_as_resolved": "0.8 eV"}}, "failed": {"a barrier's change between two metals on one substrate": "an error of 0.44 eV, against a bar of 0.40 and 0.38 for predicting no change", "work of separation": "an error in a change of 1.04 J/m², against a bar of 0.45 and 0.54 for predicting no change"}}, "known_limit": "Against measurements of liquid metals on crystals with a gap, this method's works of separation did worse than predicting no change. They are those of ideal, clean faces, and can be many times the measured ones, above all on diamond, SiC and nitrides. Our DFT code often warns that a k-mesh, which is shifted off Γ, lacks the crystal's symmetry. For 107 bulk crystals with that warning, the HSE06 gaps were within 0.1 eV of VASP's. Its effect on the slabs is untested.", "warnings": ["r²SCAN often makes a magnetic metal's moments too large, as it may MnIr's.", "Nothing tests how far the two crystals would react in time, or whether this interface could be grown. Other faces, endings or oxygen contents can give very different values."], "substrate": {"formula": "GaAs", "space_group": "F-43m", "lattice_lengths_A": [5.65, 5.65, 5.65], "face": "(110)", "cells_in_the_ending": 1, "outer_planes_before_relaxing": "GaAs, GaAs at 2.0 Å", "on_the_relaxed_bare_face": "each element's outermost atom lies at a depth of 0.0 Å for As and 0.7 Å for Ga", "hse06_gap_eV": 1.31, "r2scan_rvv10_gap_without_spin_orbit_coupling_eV": 1.02, "spin_orbit_coupling_included": true, "bare_ionisation_energy_eV": 5.17, "bare_electron_affinity_eV": 3.86}, "film": {"formula": "MnIr", "space_group": "P4/mmm", "lattice_lengths_A": [2.728, 2.728, 3.598], "face": "(110)", "cells_in_the_ending": 1, "outer_planes_before_relaxing": "MnIr, MnIr at 1.9 Å", "on_the_relaxed_bare_face": "each element's outermost atom lies at a depth of 0.0 Å for Mn and 0.1 Å for Ir", "note": "The lattice lengths are the unstrained crystal's, and the bare levels the strained film's.", "bare_work_function_eV": 4.79}, "fit": "3 cells of MnIr(110) on 2 of GaAs(110), with [1-10] along [1-10], in 45.1 Å² and 84 atoms; the film is strained by +4.7% and +3.5% in the plane and −4.5% along its normal", "values": {"electron_barrier_eV": 0.53, "hole_barrier_eV": 0.78, "work_of_separation_J_per_m2": 2.81, "shortest_distance_across_A": 2.44, "interface_dipole_eV": 0.41}, "standard_errors": {}, "definitions": {"electron_barrier_eV": "The substrate's conduction edge less the Fermi level.", "hole_barrier_eV": "The Fermi level less the substrate's valence edge.", "work_of_separation_J_per_m2": "The energy to part the interface into two relaxed slabs, with the film still strained.", "shortest_distance_across_A": "The shortest distance between an atom of the substrate and one of the film.", "interface_dipole_eV": "How far joining raises the film's levels against the substrate's, from where a common vacuum level puts them."}, "search": ["the learned potential PET-MAD, with D3's dispersion, relaxed 32 placings, and has a work of separation of 2.98 J/m² for this one", "GaAs ends, before relaxing and in one cell of its face, in GaAs, GaAs at 2.0 Å", "MnIr ends, before relaxing and in one cell of its face, in MnIr, MnIr at 1.9 Å", "MnIr's (110) is (100) on the fcc-like axes that are often used for it", "the potential has no spin, and was given V in place of Mn", "in the search, magnetic MnIr kept its bulk's structure throughout"], "other_endings": [], "bonding": "shortest distance across 2.44 Å (Ir–As, the film's atom first); contacts within 1.17 times their covalent radii and 0.7 Å of both atoms' shortest: Ir–As 8.9 per nm² at 2.44–2.65 Å, Ir–Ga 8.9 per nm² at 2.44–2.64 Å, Mn–As 8.9 per nm² at 2.51–2.73 Å, Mn–Ga 8.9 per nm² at 2.52–2.78 Å", "magnetism": ["bulk MnIr is antiferromagnetic, with 3.4 µB on Mn, which came lowest from 6 collinear starts in VASP's r²SCAN before it was relaxed, by 252 meV for each magnetic atom; longer and non-collinear orders weren't tried, and the real crystal's may differ", "in our DFT code's spheres, which differ from VASP's, its magnetic atoms nearest the interface have 3.6 µB on Mn, against 4.0 µB on Mn at the bare face; inside the slab they have 3.5 µB on Mn", "MnIr's cells are counted as magnetic ones, and its slab's moments needn't cancel", "with spins started as in the bulk, the joined cell has 0.6 µB, and its parts 0.4"], "moments_of_the_structures_atoms_bohr_magnetons": [0.0, 0.0, 0.0, 0.0, 0.0, 0.0, 0.0, 0.0, 0.0, 0.0, -0.0, 0.0, 0.0, 0.0, -0.0, 0.0, 0.0, 0.0, -0.0, 0.0, 0.0, -0.01, -0.02, -0.07, 0.0, 0.0, 0.0, 0.0, 0.0, 0.0, 0.0, 0.0, 0.0, 0.0, 0.0, 0.0, 0.0, 0.0, 0.0, 0.0, 0.0, 0.0, 0.0, 0.01, 0.02, 0.01, -0.02, -0.07, 0.23, -3.98, 3.6, 0.13, 0.07, -3.49, 3.59, -0.1, 0.09, -3.58, 3.57, -0.03, 0.22, -3.97, 3.59, 0.13, 0.08, -3.48, 3.58, -0.1, 0.03, -3.51, 3.62, 0.02, 0.22, -3.98, 3.59, 0.12, 0.07, -3.51, 3.6, -0.1, 0.04, -3.54, 3.56, 0.05], "structure": {"cell_A": [[3.995, 0.0, 0.0], [0.0, 11.299, 0.0], [0.0, 0.0, 48.0]], "symbols": "Ga As Ga As Ga As Ga As Ga As Ga As Ga As Ga As Ga As Ga As Ga As Ga As Ga As Ga As Ga As Ga As Ga As Ga As Ga As Ga As Ga As Ga As Ga As Ga As Ir Mn Mn Ir Ir Mn Mn Ir Ir Mn Mn Ir Ir Mn Mn Ir Ir Mn Mn Ir Ir Mn Mn Ir Ir Mn Mn Ir Ir Mn Mn Ir Ir Mn Mn Ir", "substrate_atoms": 48, "positions_from_the_learned_potential_A": [[1.99, 2.42, 8.01], [3.99, 1.23, 7.34], [3.99, 0.01, 9.49], [1.99, 4.25, 9.59], [2.0, 2.81, 11.59], [3.99, 1.39, 11.56], [0.0, 0.0, 13.57], [2.0, 4.24, 13.57], [2.0, 2.82, 15.57], [0.0, 1.41, 15.57], [0.0, 0.0, 17.57], [2.0, 4.24, 17.57], [2.0, 2.82, 19.56], [0.0, 1.41, 19.56], [0.0, 0.0, 21.56], [2.0, 4.24, 21.56], [2.0, 2.82, 23.56], [0.0, 1.41, 23.56], [0.03, 0.0, 25.53], [1.97, 4.24, 25.57], [2.09, 2.83, 27.55], [0.02, 1.35, 27.57], [3.17, 0.4, 29.68], [2.86, 3.98, 29.73], [1.99, 8.07, 8.01], [3.99, 6.88, 7.34], [3.99, 5.66, 9.49], [1.99, 9.9, 9.59], [2.0, 8.46, 11.59], [3.99, 7.04, 11.56], [0.0, 5.65, 13.57], [2.0, 9.89, 13.57], [2.0, 8.47, 15.57], [0.0, 7.06, 15.57], [0.0, 5.65, 17.57], [2.0, 9.89, 17.57], [2.0, 8.47, 19.56], [0.0, 7.06, 19.56], [0.0, 5.65, 21.56], [2.0, 9.89, 21.56], [2.0, 8.47, 23.56], [0.0, 7.06, 23.56], [3.97, 5.65, 25.54], [2.03, 9.9, 25.56], [1.91, 8.49, 27.53], [3.97, 7.01, 27.57], [0.91, 6.11, 29.69], [1.13, 9.59, 29.76], [3.0, 4.07, 40.66], [1.01, 2.18, 40.66], [3.0, 2.18, 38.82], [1.01, 4.07, 38.82], [3.0, 4.07, 36.98], [1.01, 2.18, 36.98], [3.0, 2.18, 35.14], [1.01, 4.07, 35.14], [3.0, 4.07, 33.29], [1.01, 2.18, 33.29], [3.0, 2.18, 31.45], [1.01, 4.07, 31.45], [3.0, 7.83, 40.66], [1.01, 5.95, 40.66], [3.0, 5.95, 38.82], [1.01, 7.83, 38.82], [3.0, 7.83, 36.98], [1.01, 5.95, 36.98], [3.0, 5.95, 35.14], [1.01, 7.83, 35.14], [3.0, 7.83, 33.29], [1.01, 5.95, 33.29], [3.0, 5.95, 31.45], [1.01, 7.83, 31.45], [3.0, 0.3, 40.66], [1.01, 9.72, 40.66], [3.0, 9.72, 38.82], [1.01, 0.3, 38.82], [3.0, 0.3, 36.98], [1.01, 9.72, 36.98], [3.0, 9.72, 35.14], [1.01, 0.3, 35.14], [3.0, 0.3, 33.29], [1.01, 9.72, 33.29], [3.0, 9.72, 31.45], [1.01, 0.3, 31.45]], "relaxed_positions_A": [[1.99, 2.42, 8.01], [3.99, 1.23, 7.34], [3.99, 0.01, 9.49], [1.99, 4.25, 9.59], [2.0, 2.81, 11.59], [3.99, 1.39, 11.56], [0.0, 0.0, 13.57], [2.0, 4.24, 13.57], [2.0, 2.82, 15.57], [0.0, 1.41, 15.57], [0.0, 0.0, 17.57], [2.0, 4.24, 17.57], [2.0, 2.82, 19.56], [0.0, 1.41, 19.56], [0.0, 0.0, 21.56], [2.0, 4.24, 21.56], [2.0, 2.82, 23.56], [0.0, 1.41, 23.56], [0.03, 0.01, 25.55], [1.97, 4.24, 25.56], [2.07, 2.84, 27.57], [0.0, 1.37, 27.56], [3.2, 0.42, 29.71], [2.8, 3.99, 29.73], [1.99, 8.07, 8.01], [3.99, 6.88, 7.34], [3.99, 5.66, 9.49], [1.99, 9.9, 9.59], [2.0, 8.46, 11.59], [3.99, 7.04, 11.56], [0.0, 5.65, 13.57], [2.0, 9.89, 13.57], [2.0, 8.47, 15.57], [0.0, 7.06, 15.57], [0.0, 5.65, 17.57], [2.0, 9.89, 17.57], [2.0, 8.47, 19.56], [0.0, 7.06, 19.56], [0.0, 5.65, 21.56], [2.0, 9.89, 21.56], [2.0, 8.47, 23.56], [0.0, 7.06, 23.56], [3.97, 5.64, 25.55], [2.03, 9.9, 25.55], [1.95, 8.51, 27.54], [4.0, 7.03, 27.55], [0.82, 6.14, 29.71], [1.18, 9.53, 29.74], [3.0, 4.06, 40.71], [1.01, 2.18, 40.71], [3.0, 2.18, 38.87], [1.01, 4.06, 38.87], [3.0, 4.06, 37.03], [1.01, 2.18, 37.03], [3.0, 2.17, 35.15], [0.98, 4.05, 35.16], [2.95, 4.06, 33.28], [1.01, 2.18, 33.24], [3.0, 2.2, 31.48], [0.91, 4.12, 31.35], [3.0, 7.83, 40.71], [1.01, 5.94, 40.71], [3.0, 5.94, 38.87], [1.01, 7.83, 38.87], [3.0, 7.83, 37.03], [1.01, 5.94, 37.03], [2.99, 5.94, 35.17], [1.01, 7.83, 35.16], [3.01, 7.84, 33.3], [0.98, 5.92, 33.32], [2.93, 5.99, 31.51], [1.01, 7.82, 31.47], [3.0, 0.3, 40.71], [1.01, 9.71, 40.71], [3.0, 9.71, 38.87], [1.01, 0.3, 38.87], [3.0, 0.3, 37.03], [1.01, 9.71, 37.03], [3.02, 9.72, 35.17], [1.03, 0.31, 35.14], [3.06, 0.3, 33.26], [1.04, 9.74, 33.32], [3.07, 9.65, 31.46], [1.12, 0.24, 31.32]], "largest_force_eV_per_A": 0.022}, "run_times": ["structure search with the learned potential PET-MAD and D3 (84 atoms): 171 s on 16 vCPUs (AMD EPYC).", "r²SCAN+rVV10 potentials and edges of a bulk crystal in our DFT code (2 atoms): 9 s on 16 vCPUs (Intel Xeon).", "HSE06 band edges of a bulk crystal in our DFT code (2 atoms): 11 s on 16 vCPUs (Intel Xeon).", "r²SCAN+rVV10 relaxation of a slab in our DFT code, 3 runs (36 to 84 atoms): 55 to 929 s each on 16 vCPUs (AMD EPYC, Intel Xeon).", "r²SCAN+rVV10 single point of a slab in our DFT code (84 atoms): 380 s on 60 vCPUs (Intel Xeon).", "r²SCAN+rVV10 single point of a slab in our DFT code, 2 runs (36 to 48 atoms): 40 to 69 s each on 16 vCPUs (AMD EPYC)."]}